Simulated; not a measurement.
{"formula": "ScPt3Al2", "space_group": "P6_3/mmc", "property": "Bader charges", "method": {"name": "r²SCAN, with Bader's analysis of the density", "program": "our DFT code", "known_error": "In our tests on over 100 crystals, our DFT code's and VASP's mean charges of an element differed by 0.01 e in the median, and by about 0.3 e at most, in perchlorates, where our DFT code's match a calculation with all the electrons."}, "notes": ["Sites are numbered by element in the order of the structure's list, and are given only where an element's atoms differ by 0.05 e or more.", "A Bader charge is not an oxidation state: in a salt it's usually smaller, and in an alloy it also counts how the atoms share the space.", "Our own script averages the atoms' charges, and gives any maximum of the density on a bond between two like atoms of a non-metal or metalloid to those atoms.", "Electrons between the atoms, as in an electride, count as an atom's unless the density has a maximum there.", "The values leave out spin–orbit coupling."], "structure": {"cell": {"a": 4.272, "c": 12.106}, "sites": [["Sc", "2b", 0, 0, 0.25], ["Pt", "2a", 0, 0, 0], ["Pt", "4f", "1/3", "2/3", 0.1316], ["Al", "4f", "1/3", "2/3", 0.5809]], "relaxed_in": "r²SCAN", "starting_structure": "a guess, made by putting other elements into another crystal's structure, and relaxing or resizing it with learned potentials"}, "values": {"mean_charges_e": {"Sc": 1.74, "Pt": -1.97, "Al": 2.09}, "charges_of_unlike_sites_e": {"Pt1": -1.6, "Pt2": -2.16}, "mean_basin_volumes_Å3": {"Sc": 10.4, "Pt": 24.7, "Al": 5.7}}, "ground_state": {"method": "r²SCAN", "program": "our DFT code", "energy_above_hull_meV_per_atom": 0, "magnetic_order": "none"}, "run_times": {"this_property": ["Our DFT code, r²SCAN single point with Bader charges (12 atoms, 576 k-points): 28 s on 4 vCPUs (AMD EPYC)."]}}